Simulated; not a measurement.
{"series": "Adsorption of the hydrides of C, N, O and F on fluorinated monoclinic HfO₂(-111), with 18.3 F per nm²", "what_changes": "the element", "about": "These values are gathered from the members' own records, and the series may have further members that aren't given here. A pair of members is compared in the methods that have both. The methods disagree on it if two put it in opposite orders, each by more than any stated margin, and it's otherwise too close to tell if one is within that margin. Signs are counted likewise. A percentage is null where the mean size is within the margin. Agreement between methods doesn't show that they're right.", "quantities": [{"quantity": "adsorption energy, in eV", "methods_and_checks": ["Plane-wave PAW DFT, with one adsorbate in a periodic slab's cell. A learned potential proposed the poses, r²SCAN+rVV10 relaxed the best, and the other functionals took its lowest structure, which they relaxed again on metals and left as it was elsewhere, so another form may be lower in them. Each value is for the lowest structure found in which the adsorbate stays whole, counted from the clean slab and the free adsorbate, and is negative for binding. A member that reacted in every start, or in effect in its lowest structure, is missing. Reactions weren't searched for and no barrier was calculated, so a member with no remark on a lower product may be only metastable too. Members can also differ in their cell, as each one's coverage shows, and unlike surfaces in their slab's thickness and in how fully they're ended."], "members": [{"member": "CH4", "note": "0.8 per nm²; no bond to the surface; counted from a metastable form of the clean slab; its class is unchecked against measurements", "r²SCAN+rVV10": -0.19, "rev-vdW-DF2": -0.13, "RPBE-D3": -0.17, "HSE06-D3": -0.2, "ωB97M-V": -0.2}, {"member": "NH3", "note": "0.8 per nm²; N bonded to the surface's Hf at 2.36 Å, hydrogen-bonded, with 1 Hf–F bond of the slab opened; counted from a metastable form of the clean slab; its class is unchecked against measurements", "r²SCAN+rVV10": -1.42, "rev-vdW-DF2": -1.23, "RPBE-D3": -1.08, "HSE06-D3": -1.43, "ωB97M-V": -1.42}, {"member": "H2O", "note": "0.8 per nm²; O bonded to the surface's Hf at 2.27 Å, hydrogen-bonded, with 1 Hf–F bond of the slab opened; counted from a metastable form of the clean slab; its class is unchecked against measurements", "r²SCAN+rVV10": -1.18, "rev-vdW-DF2": -0.97, "RPBE-D3": -0.72, "HSE06-D3": -1.12, "ωB97M-V": -1.15}, {"member": "HF", "note": "0.8 per nm²; F bonded to the surface's Hf at 2.25 Å, hydrogen-bonded, with 1 Hf–F bond of the slab opened; counted from a metastable form of the clean slab; its class is unchecked against measurements", "r²SCAN+rVV10": -0.82, "rev-vdW-DF2": -0.62, "RPBE-D3": -0.36, "HSE06-D3": -0.71, "ωB97M-V": -0.73}], "agreement": {"margin": 0.05, "all methods": {"on_each_member's_sign": {"agree": 4, "disagree": 0}, "on_each_pair's_order": {"agree": 6, "disagree": 0}}, "rev-vdW-DF2 against r²SCAN+rVV10": {"on_each_member's_sign": {"agree": 4, "disagree": 0}, "on_each_pair's_order": {"agree": 6, "disagree": 0}, "mean_difference": 0.165, "mean_absolute_difference_as_percent_of_the_mean_size": 18.3, "mean_absolute_difference_in_changes_between_members_as_percent_of_their_mean_size": 11.4}, "RPBE-D3 against r²SCAN+rVV10": {"on_each_member's_sign": {"agree": 4, "disagree": 0}, "on_each_pair's_order": {"agree": 6, "disagree": 0}, "mean_difference": 0.32, "mean_absolute_difference_as_percent_of_the_mean_size": 35.5, "mean_absolute_difference_in_changes_between_members_as_percent_of_their_mean_size": 35.6}, "HSE06-D3 against r²SCAN+rVV10": {"on_each_member's_sign": {"agree": 4, "disagree": 0}, "on_each_pair's_order": {"agree": 6, "disagree": 0}, "mean_difference": 0.0375, "mean_absolute_difference_as_percent_of_the_mean_size": 5.3, "mean_absolute_difference_in_changes_between_members_as_percent_of_their_mean_size": 10.6}, "ωB97M-V against r²SCAN+rVV10": {"on_each_member's_sign": {"agree": 4, "disagree": 0}, "on_each_pair's_order": {"agree": 6, "disagree": 0}, "mean_difference": 0.0275, "mean_absolute_difference_as_percent_of_the_mean_size": 3.6, "mean_absolute_difference_in_changes_between_members_as_percent_of_their_mean_size": 8.1}}}]}